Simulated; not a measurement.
{"reaction": "Pt(CH3)3Cp + CH3SH → Pt(CH3S)(CH3)2Cp + CH4", "what": "Protolysis in the gas: the CH3S of CH3SH takes the place of CH3 on Pt, and that leaves with its H.", "abbreviations": {"Cp": "cyclopentadienyl, C5H5"}, "about": "One reaction of two uncharged molecules in the gas. The first is a precursor for atomic layer or chemical vapour deposition, a fragment of one or the product of its earlier exchanges, and the other a co-reactant, etchant, by-product or radical that it may meet. Such reactions run where doses overlap, and are only analogues of those on a surface. The reaction was listed by rule, so the same pair may react faster in another way, and its molecules may never have been made. Each is taken as a monomer, though some, such as BH3 and many of Al's, dimerise. Formulas show which atoms are joined, and no multiple bonds.", "method": {"program": "PySCF 2.15.1, in Gaussian basis sets with density fitting. Elements beyond Kr have scalar-relativistic core potentials, and lighter ones no relativity.", "search": "The learned potential OrbMol-v2 searched each molecule's shapes, conformers and spins. It sought the path from random guesses with the bonds half made, and by drawing the free molecules together, and followed each saddle down on both sides. Isomers of one complex are taken to interconvert freely.", "structures": "The lowest few forms of each molecule and the lowest path's saddles were relaxed in ωB97X-D3(BJ), in def2-TZVP with def2-SVP on C and H. So were that path's intermediates, and the reactants' complex and the deepest one where the potential binds them by over 34 kJ/mol, in one whole spin. That functional also gave the harmonic vibrations (by finite differences), the dipoles, the Mayer bond orders and the Hirshfeld charges, whose free atoms are spherical, spin-restricted Hartree–Fock ones.", "energies": "Single points on those structures in def2-TZVPD, with no counterpoise correction. ωB97M-V is the main method, and each molecule has the spin that is lowest in it. Open shells are unrestricted, and so is a singlet saddle, pair's complex or molecule with a partly filled d shell, where ωB97X-D3(BJ) finds that lower. Those states were tested for stability only in that functional, from which the others start. The d⁰ molecules of Cr, Ru and Os were tested too, unless a doubt says otherwise, but are taken as open shells only where all four functionals prefer that by 8 kJ/mol or more, since exact exchange favours it. Other singlet molecules are restricted and untested. r²SCAN has no exact exchange, and usually puts barriers too low. Spin–orbit coupling is left out, but for the levels of free O, OH and halogen atoms, which are from separate first-order PBE0 runs in our DFT code.", "thermal_terms": "Ideal gases at 1 bar, of rigid rotors with unscaled harmonic vibrations, each in one conformer. The entropy of modes under about 100 cm⁻¹ is damped by Grimme's formula. All the methods share these terms.", "rates": "Transition-state theory from the free reactants over each saddle, with Eckart's tunnelling. That is in series with their meeting, as hard spheres 5 Å across, and with the products' parting, by detailed balance with such a meeting (or for a single product, with its falling apart at kT/h). They're forward rates, in the limit of high pressure, with any complex in a steady state. An error of 10 kJ/mol changes one eightfold at 300 °C. The shared entropies' error can be tenfold too, and isn't in the spread."}, "known_errors": ["Against measurements on small molecules, ωB97M-V missed three of our five marks. Its reaction enthalpies are off by 7 kJ/mol on average (8%) in 27 cases with no transition metal, which passed, and by 20 (24%) in 14 with one, which missed. Its 16 rates of abstraction are off threefold on average, which passed. Its 12 other rates are off twentyfold, and their changes between like cases by 106%, which missed. The worst are its only two of transition metals: Ti(NMe2)4 with NH3 is ten million times too slow, for no known reason, and Fe(CO)4 with H2, which changes spin, 20,000 times too fast. Its 20 activation energies are off by 7 kJ/mol (42%), which missed. In that order CCSD(T), which lacks that Ti case, is off by 6%, 16%, elevenfold, eightfold and 21%. Four more cases have no calculated rate. Nearly all the rates are of silanes and germanes, and none is of Mo, W, Ru, Rh or Ir, nor of an exchange between centres, a silylation, an addition to an oxo or a transfer of O.", "In 47 random cases with a rate, most of them small, a separate search from other random starts gave one over ten times higher in 1 (2%), by 300,000 times, and over ten times lower in 2.", "DFT refines only the potential's lowest saddle for a stage, unless that fails. "], "molecules": {"Pt(CH3)3Cp": {"spin": "singlet", "reacting_bonds": ["Pt–C 2.05 Å, order 0.94"], "charges_e": ["Pt +0.49"], "dipole_D": 1.34, "symmetry_number": 1}, "CH3SH": {"spin": "singlet", "reacting_bonds": ["H–S 1.34 Å, order 0.98"], "dipole_D": 1.59, "symmetry_number": 1}, "Pt(CH3S)(CH3)2Cp": {"spin": "singlet", "reacting_bonds": ["Pt–S 2.30 Å, order 0.92"], "charges_e": ["Pt +0.47"], "dipole_D": 3.35, "symmetry_number": 1}, "CH4": {"spin": "singlet", "reacting_bonds": ["H–C 1.10 Å, order 1.00"], "dipole_D": 0.0, "symmetry_number": 12}}, "reaction_enthalpy_at_298_K_kJ_mol": {"ωB97M-V": -66.8, "PBE0-D3(BJ)": -72.5, "r²SCAN-D4": -73.8, "range": "7.0 kJ/mol, 10% of their mean size", "signs": "agree"}, "of_which_zero_point_kJ_mol": 4.1, "reaction_entropy_at_298_K_J_mol_K": -40.8, "ωB97M-V_reaction_free_energy_at_1_bar_kJ_mol": {"100 °C": -51.8, "200 °C": -48.0, "300 °C": -44.2, "400 °C": -40.4}, "paths": [{"whole_spin": "singlet", "tries": 176, "path": "The lowest found. A lower one may exist.", "stages": [{"saddle_between": "the reactants' complex and the products' complex, by descents on the potential, whose saddle is like this one", "imaginary_mode_cm-1": "1221i", "enthalpy_over_the_free_reactants_at_298_K_kJ_mol": {"ωB97M-V": 145.4, "PBE0-D3(BJ)": 115.9, "r²SCAN-D4": 105.9, "range": "39.5 kJ/mol, 32% of their mean size", "signs": "agree"}, "of_which_zero_point_kJ_mol": -4.9, "entropy_at_298_K_J_mol_K": -175.8, "parting": ["Pt–C 2.25 Å, order 0.55", "H–S 1.64 Å, order 0.47"], "forming": ["Pt–S 2.47 Å, order 0.53", "H–C 1.47 Å, order 0.34"], "other_bonds_between_the_two": ["Pt–H 1.87 Å, order 0.14"], "charge_on_the_first_reactants_atoms_e": 0.08, "structure_Å": "Pt 0.00 0.00 0.00; C 0.45 0.58 1.91; H 1.52 0.82 2.01; H 0.22 -0.26 2.59; H -0.14 1.45 2.24; C 0.32 1.92 -0.54; H 1.19 2.32 -0.01; H 0.49 1.93 -1.63; H -0.58 2.51 -0.29; C 2.18 -0.48 -0.32; H 2.32 -1.19 0.50; H 2.69 0.47 -0.10; H 2.69 -0.92 -1.20; C -2.87 -1.84 0.01; H -3.09 -2.91 0.02; C -2.16 -1.16 0.96; H -1.77 -1.57 1.90; C -2.02 0.25 0.52; H -2.12 1.05 1.26; C -2.83 0.33 -0.71; H -2.96 1.23 -1.31; C -3.30 -0.91 -1.03; H -3.87 -1.18 -1.92; C -0.10 -2.60 -2.08; H 0.10 -3.09 -3.04; H 0.70 -2.87 -1.38; H -1.06 -2.96 -1.68; S -0.15 -0.81 -2.33; H 1.15 -0.54 -1.37"}]}], "rates": {"°C": [100, 200, 300, 400], "log10_rate_constant_cm3_per_molecule_and_s": {"ωB97M-V": [-35.5, -31.2, -28.3, -26.3], "PBE0-D3(BJ)": [-31.4, -27.9, -25.7, -24.0], "r²SCAN-D4": [-30.0, -26.9, -24.7, -23.2], "range": [5.5, 4.3, 3.6, 3.1]}, "ωB97M-V_log10_chance_per_collision": [-26.0, -21.8, -19.0, -16.9], "ωB97M-V_limited_at_300_°C_by": "a saddle", "ωB97M-V_tunnelling_factor_at_the_highest_saddle": [3.1, 1.9, 1.5, 1.4]}, "doubts": ["Some of these results are doubtful; see the notes after them."], "notes_on_the_results": {"doubts": ["Pt(CH3S)(CH3)2Cp didn't converge in PW6B95-D3(BJ).", "The singlet saddle didn't converge in PW6B95-D3(BJ)."]}, "run_times": ["search over shapes, conformers and spins, with the learned potential OrbMol-v2, 4 runs (5 to 24 atoms): 9 to 211 s each on 4 vCPUs (AMD EPYC, Intel Xeon).", "ωB97X-D3(BJ) relaxations and vibrations, and single points in four functionals, in PySCF, 2 runs (23 to 24 atoms): 1,538 to 7,020 s each on 8 vCPUs (AMD EPYC).", "ωB97X-D3(BJ) relaxations and vibrations, and single points in four functionals, in PySCF, 2 runs (5 to 6 atoms): 15 to 39 s each on 4 vCPUs (AMD EPYC).", "search for a reaction's path, with the learned potential OrbMol-v2, 2 runs (29 atoms): 916 to 981 s each on 16 vCPUs (Intel Xeon).", "ωB97X-D3(BJ) saddle search and vibrations, and single points in four functionals, in PySCF (29 atoms): 5,962 s on 16 vCPUs (Intel Xeon)."]}